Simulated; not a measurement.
{"formula": "Fr2AgBiF6", "space_group": "Fm-3m", "property": "band gap", "method": {"name": "HSE06, without phonons or spin–orbit coupling, but for the values that name the coupling", "program": "dft", "known_error": "In our tests on 56 compounds of Tl, Pb or Bi, HSE06 without spin–orbit coupling missed the measured gap by 0.5 eV on average, and was usually too wide."}, "notes": ["HSE06's band edges were sought on its k-mesh, at points where the ground state's bands lie at or near their edges, and where its own levels pointed to a narrower gap. So a place that symmetry doesn't fix is usually taken from those bands, and is only rough.", "The change that spin–orbit coupling makes to the gap is from HSE06 made self-consistent with it.", "In our tests on 16 gaps under 4 eV, HSE06 with the coupling was 0.2 eV narrower than measured on average, and it can be 1 eV narrower in an ionic crystal.", "Coordinates of k are in the reciprocal axes of the conventional cell.", "The remaining notes are on the crystal's structure and ground state.", "Nearly all the compounds of Fr from which the hull is built are copies of like elements' compounds, so a missing competing phase is likelier than usual."], "values": {"band_gap_eV": 4.38, "gap_type": "indirect", "valence_top_at": "X", "conduction_bottom_at": "L", "least_direct_gap_eV": 5.22, "least_direct_gap_at": "near k = (0.7, 0.5, 0.29)", "band_gap_with_spin_orbit_eV": 3.85, "least_direct_gap_with_spin_orbit_eV": 4.35}, "structure": {"cell": {"a": 9.422}, "sites": [["Fr", "8c", 0.25, 0.25, 0.25], ["Ag", "4a", 0, 0, 0], ["Bi", "4b", 0.5, 0.5, 0.5], ["F", "24e", 0.2597, 0, 0]], "relaxed_in": "r²SCAN", "starting_structure": "a guess, made by putting other elements into another crystal's structure, with its cell estimated from like compounds, by learned potentials and a fit to DFT's volumes"}, "ground_state": {"method": "r²SCAN", "program": "dft", "energy_above_hull_meV_per_atom": 0, "band_gap_eV": 3.26, "band_gap_with_spin_orbit_eV": 2.84, "magnetic_order": "none"}, "run_times": {"this_property": ["HSE06 single point with band energies, 2 runs (10 atoms): 13 s (3×3×3 k-mesh, bands at 4 k-points) and 14 s (16 k-points, bands at 2 k-points) on 16 vCPUs (Intel Xeon).", "HSE06+SOC single point with band energies (10 atoms, 16 k-points, bands at 2 k-points): 5.4 min on 32 vCPUs (Intel Xeon).", "Together these used 3.0 vCPU-hours."]}}